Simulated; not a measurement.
{"material": "Pnma Sr₃GeO(100) on I4/mcm BaTe₂(112)", "family": "junctions of semiconductors and insulators", "design": {"substrate": "BaTe2", "film": "Sr3GeO", "fit": 1}, "method": "One abrupt interface between two stoichiometric slabs in vacuum, at 0 K, with the film strained to the substrate. Indices are on the axes of each space group's standard setting. Each crystal was relaxed beforehand in r²SCAN+rVV10 in VASP. The learned potential PET-MAD ranked its faces and endings, and with D3 chose the arrangement, and but for magnetic metals and some other magnets set the film's thinning and inner displacements and each slab's far face, which DFT holds as they are. r²SCAN+rVV10 in our DFT code (PAW, 480 eV, dipole correction) relaxed up to 6 Å on each side of the interface, and the same atoms of each slab alone, for up to three pairs of endings. The values are those of the pair with the highest work of separation less the cost of its two cuts, which is the potential's less what the bare slabs gain in DFT. Band edges are those of the unstrained bulk crystals in HSE06, plus any spin–orbit shift from r²SCAN in VASP, lined up by the atoms' potentials in each slab's middle, and followed to the interface along any field there.", "check_against_measurements": {"summary": "The valence offsets were compared with published measurements on 103 pairs, whatever face was measured, and the conduction offsets on 40, many of them derived from measured gaps. They were 0.91 and 0.93 eV off (root mean square). Half of the valence offsets were within 0.38 eV, but 19 missed by over 1 eV, and the worst by 3.9 eV. Sorted afterwards, those with a face that is said to be made neutral by a partly filled plane, or with a warning of a field, did no better than predicting no change, and those with a gap of over 6 eV were about 1.2 eV off. The work and the dipole are unchecked. About a fifth of the library was added after this comparison: most of its magnets, ordered alloys and semimetals, every crystal of over 24 atoms, and those with Pr, Nd or a noble gas.", "properties": {"valence offset": {"bar": "missed, with a mean error in a change of 0.92 eV, against a bar of 0.35 and 1.76 for predicting no change", "least_change_taken_as_resolved": "0.95 eV"}, "conduction offset": {"bar": "missed, with a mean error in a change of 0.70 eV, against a bar of 0.35 and 1.42 for predicting no change", "least_change_taken_as_resolved": "0.95 eV"}}}, "warnings": ["Nothing tests how far the two crystals would react in time, or whether this interface could be grown. Other faces, endings or oxygen contents can give very different values."], "caution": "Some of these results are doubtful; see the notes after them.", "substrate": {"formula": "BaTe2", "space_group": "I4/mcm", "lattice_lengths_A": [7.206, 7.206, 8.941], "face": "(112)", "cells_in_the_ending": 1, "outer_planes_before_relaxing": "Te, Ba₂Te₂ at 0.9 Å, Te at 1.8 Å", "on_the_relaxed_bare_face": "each element's outermost atom lies at a depth of 0.0 Å for Te and 1.0 Å for Ba", "hse06_gap_eV": 1.08, "r2scan_rvv10_gap_without_spin_orbit_coupling_eV": 0.75, "spin_orbit_coupling_included": true, "bare_ionisation_energy_eV": 4.09, "bare_electron_affinity_eV": 3.01}, "film": {"formula": "Sr3GeO", "space_group": "Pnma", "lattice_lengths_A": [7.117, 10.069, 7.128], "face": "(100)", "cells_in_the_ending": 1, "outer_planes_before_relaxing": "Sr₂, Sr₂Ge₂O₂ at 1.6 Å", "on_the_relaxed_bare_face": "each element's outermost atom lies at a depth of 0.0 Å for Sr, 1.3 Å for O and 1.5 Å for Ge", "note": "The lattice lengths are the unstrained crystal's, and the bare levels the strained film's.", "hse06_gap_eV": 0.66, "r2scan_rvv10_gap_without_spin_orbit_coupling_eV": 0.51, "spin_orbit_coupling_included": true, "bare_ionisation_energy_eV": 1.92, "bare_electron_affinity_eV": 1.26}, "fit": "1 cell of Sr₃GeO(100) on 1 of BaTe₂(112), with [001] along [11-1], in 69.1 Å² and 112 atoms; the film is strained by +1.2% and −4.9% in the plane and +1.5% along its normal", "values": {"valence_offset_eV": 0.92, "conduction_offset_eV": 0.5, "work_of_separation_J_per_m2": 1.17, "shortest_distance_across_A": 2.8, "interface_dipole_eV": -1.26, "alignment": "staggered (type II), with the lower conduction edge in BaTe₂ and the higher valence edge in Sr₃GeO"}, "standard_errors": {"valence_offset_eV": 0.2, "conduction_offset_eV": 0.2, "interface_dipole_eV": 0.2}, "definitions": {"valence_offset_eV": "The film's valence edge less the substrate's.", "conduction_offset_eV": "The film's conduction edge less the substrate's.", "work_of_separation_J_per_m2": "The energy to part the interface into two relaxed slabs, with the film still strained.", "shortest_distance_across_A": "The shortest distance between an atom of the substrate and one of the film.", "interface_dipole_eV": "How far joining raises the film's levels against the substrate's, from where a common vacuum level puts them.", "standard_errors": "Rough allowances for tied endings, a field in a slab, charge in r²SCAN's bands or a semimetal's gap on the k-mesh. They aren't statistical, and leave out the method's own error."}, "search": ["the learned potential PET-MAD, with D3's dispersion, relaxed 32 placings of 2 pairs of endings, and has a work of separation of 1.36 J/m² for this one", "BaTe₂ ends, before relaxing and in one cell of its face, in Te, Ba₂Te₂ at 0.9 Å, Te at 1.8 Å", "Sr₃GeO ends, before relaxing and in one cell of its face, in Sr₂, Sr₂Ge₂O₂ at 1.6 Å"], "other_endings": ["in the same DFT with Sr₃GeO ending in Sr, Sr at 0.3 Å, Sr₂Ge₂O₂ at 2.0 Å (the cut goes through a plane of Sr₂, and leaves it partly filled, with Sr), which ranks 0.22 J/m² behind: valence offset +1.05 eV, conduction offset +0.63 eV, dipole −1.16 eV and work of separation 1.02 J/m², with a bare ionisation energy of 1.88 eV for Sr₃GeO and Ge–Te nearest across (its joined cell's furthest atom, of Te, moved 1.86 Å; less sure, for charge in r²SCAN's own bands, a rearranged joined cell, a rearranged bare slab and the start of a reaction or of mixing)"], "bonding": "shortest distance across 2.80 Å (Ge–Te, the film's atom first); contacts within 1.17 times their covalent radii and 0.7 Å of both atoms' shortest: Ge–Te 1.4 per nm² at 2.80 Å, Sr–Te 8.7 per nm² at 3.22–3.59 Å", "structure": {"cell_A": [[6.779, 0.0, 0.0], [0.0, 10.191, 0.0], [0.0, 0.0, 64.0]], "symbols": "Te Ba Ba Te Te Te Te Ba Ba Te Te Te Te Ba Ba Te Te Te Te Ba Ba Te Te Te Te Ba Ba Te Te Te Te Ba Ba Te Te Te Te Ba Ba Te Te Te Sr Sr Ge Sr O O Sr Ge Sr Sr Sr Sr Ge Sr O O Sr Ge Sr Sr Sr Sr Ge Sr O O Sr Ge Sr Sr Sr Sr Ge Sr O O Sr Ge Sr Sr Sr Sr Ge Sr O O Sr Ge Sr Sr Sr Sr Ge Sr O O Sr Ge Sr Sr Sr Sr Ge Sr O O Sr Ge Sr Sr", "substrate_atoms": 42, "positions_from_the_learned_potential_A": [[5.68, 7.64, 7.77], [1.09, 10.14, 8.84], [1.09, 5.15, 8.83], [4.52, 1.15, 8.69], [4.52, 3.95, 8.69], [3.59, 7.65, 9.59], [1.75, 2.55, 11.14], [4.12, 5.08, 12.08], [4.13, 0.02, 12.08], [0.75, 6.25, 12.11], [0.75, 9.03, 12.11], [6.46, 2.55, 13.01], [4.73, 7.64, 14.53], [0.29, 0.0, 15.45], [0.29, 5.1, 15.45], [3.68, 1.15, 15.45], [3.68, 3.94, 15.45], [2.63, 7.64, 16.37], [0.9, 2.55, 17.89], [3.24, 5.1, 18.81], [3.24, 0.0, 18.81], [6.63, 6.25, 18.81], [6.63, 9.04, 18.81], [5.58, 2.55, 19.74], [3.85, 7.64, 21.25], [6.19, 0.0, 22.18], [6.19, 5.1, 22.18], [2.8, 1.15, 22.18], [2.8, 3.94, 22.18], [1.75, 7.64, 23.1], [0.02, 2.55, 24.61], [2.42, 5.08, 25.43], [2.42, 0.01, 25.43], [5.78, 6.24, 25.54], [5.78, 9.03, 25.54], [4.72, 2.54, 26.56], [2.38, 6.21, 28.75], [5.88, 10.18, 28.77], [5.89, 5.08, 28.77], [2.38, 9.05, 28.75], [1.44, 2.53, 29.72], [5.33, 7.63, 31.26], [5.58, 10.12, 56.23], [5.58, 5.11, 56.23], [4.55, 2.51, 54.82], [1.34, 7.61, 55.17], [0.85, 10.11, 54.94], [0.85, 5.11, 54.93], [1.0, 2.52, 54.95], [4.55, 7.61, 54.67], [2.91, 0.15, 53.45], [2.91, 4.88, 53.44], [6.36, 9.91, 52.82], [6.36, 5.32, 52.82], [1.12, 2.52, 51.55], [4.04, 7.61, 51.37], [4.37, 10.14, 51.33], [4.37, 5.08, 51.33], [4.69, 2.52, 51.36], [0.95, 7.61, 51.1], [2.48, 0.28, 49.75], [2.48, 4.76, 49.74], [5.87, 9.86, 49.33], [5.87, 5.37, 49.32], [4.3, 2.52, 47.91], [1.35, 7.61, 47.8], [0.99, 10.16, 47.73], [0.99, 5.06, 47.73], [0.63, 2.52, 47.66], [4.45, 7.61, 47.55], [2.88, 0.27, 46.13], [2.88, 4.77, 46.13], [6.27, 9.86, 45.72], [6.27, 5.37, 45.71], [1.06, 2.52, 44.3], [4.02, 7.61, 44.18], [4.38, 10.16, 44.12], [4.37, 5.07, 44.12], [4.73, 2.52, 44.05], [0.91, 7.61, 43.94], [2.48, 0.28, 42.52], [2.48, 4.76, 42.52], [5.87, 9.86, 42.1], [5.87, 5.37, 42.1], [4.3, 2.52, 40.68], [1.35, 7.61, 40.58], [0.99, 10.16, 40.5], [0.99, 5.06, 40.5], [0.63, 2.52, 40.43], [4.45, 7.61, 40.32], [2.88, 0.27, 38.91], [2.88, 4.77, 38.9], [6.27, 9.86, 38.49], [6.27, 5.37, 38.49], [1.0, 2.52, 37.24], [4.12, 7.62, 36.85], [4.38, 10.18, 36.92], [4.38, 5.04, 36.92], [4.7, 2.52, 36.92], [0.98, 7.61, 36.8], [2.35, 0.32, 35.38], [2.35, 4.72, 35.37], [5.72, 10.12, 34.7], [5.73, 5.11, 34.71], [4.14, 2.52, 33.66], [0.9, 7.62, 33.47], [0.98, 0.04, 33.38], [0.99, 5.0, 33.37], [0.47, 2.52, 32.86], [3.97, 7.61, 33.65], [2.89, 0.09, 31.84], [2.89, 4.95, 31.84]], "relaxed_positions_A": [[5.68, 7.64, 7.77], [1.09, 10.14, 8.84], [1.09, 5.15, 8.83], [4.52, 1.15, 8.69], [4.52, 3.95, 8.69], [3.59, 7.65, 9.59], [1.75, 2.55, 11.14], [4.12, 5.08, 12.08], [4.13, 0.02, 12.08], [0.75, 6.25, 12.11], [0.75, 9.03, 12.11], [6.46, 2.55, 13.01], [4.73, 7.64, 14.53], [0.29, 0.0, 15.45], [0.29, 5.1, 15.45], [3.68, 1.15, 15.45], [3.68, 3.94, 15.45], [2.63, 7.64, 16.37], [0.9, 2.55, 17.89], [3.24, 5.1, 18.81], [3.24, 0.0, 18.81], [6.63, 6.25, 18.81], [6.63, 9.04, 18.81], [5.58, 2.55, 19.74], [3.85, 7.64, 21.25], [6.19, 0.0, 22.18], [6.19, 5.1, 22.18], [2.8, 1.15, 22.18], [2.8, 3.94, 22.18], [1.75, 7.64, 23.1], [0.02, 2.55, 24.61], [2.41, 5.04, 25.48], [2.4, 0.05, 25.48], [5.78, 6.24, 25.53], [5.77, 9.04, 25.53], [4.59, 2.54, 26.67], [2.35, 6.2, 28.76], [5.85, 10.23, 28.84], [5.86, 5.03, 28.84], [2.34, 9.05, 28.75], [1.46, 2.52, 29.66], [5.32, 7.63, 31.19], [5.59, 10.12, 56.22], [5.59, 5.11, 56.22], [4.56, 2.52, 54.81], [1.35, 7.62, 55.16], [0.86, 10.11, 54.92], [0.86, 5.12, 54.92], [1.01, 2.52, 54.94], [4.56, 7.61, 54.66], [2.92, 0.15, 53.43], [2.92, 4.89, 53.43], [6.37, 9.91, 52.81], [6.37, 5.32, 52.81], [1.13, 2.52, 51.54], [4.06, 7.62, 51.36], [4.38, 10.14, 51.32], [4.38, 5.08, 51.32], [4.7, 2.52, 51.35], [0.96, 7.62, 51.08], [2.49, 0.28, 49.73], [2.49, 4.76, 49.73], [5.88, 9.86, 49.32], [5.88, 5.37, 49.31], [4.32, 2.52, 47.89], [1.36, 7.62, 47.79], [1.0, 10.17, 47.72], [1.0, 5.07, 47.72], [0.64, 2.52, 47.64], [4.46, 7.62, 47.54], [2.9, 0.27, 46.12], [2.89, 4.77, 46.11], [6.28, 9.86, 45.7], [6.28, 5.37, 45.7], [1.07, 2.52, 44.28], [4.03, 7.62, 44.17], [4.39, 10.16, 44.1], [4.39, 5.07, 44.1], [4.75, 2.52, 44.04], [0.93, 7.62, 43.92], [2.49, 0.28, 42.51], [2.49, 4.76, 42.5], [5.88, 9.86, 42.09], [5.88, 5.37, 42.09], [4.32, 2.52, 40.67], [1.36, 7.62, 40.56], [1.0, 10.17, 40.49], [1.0, 5.07, 40.49], [0.64, 2.52, 40.42], [4.46, 7.62, 40.31], [2.9, 0.27, 38.89], [2.89, 4.77, 38.89], [6.28, 9.86, 38.48], [6.28, 5.37, 38.47], [1.05, 2.52, 37.19], [4.13, 7.62, 36.87], [4.39, 10.19, 36.9], [4.39, 5.05, 36.9], [4.7, 2.52, 36.9], [0.94, 7.61, 36.72], [2.38, 0.28, 35.34], [2.38, 4.76, 35.34], [5.77, 10.11, 34.73], [5.77, 5.12, 34.73], [4.14, 2.52, 33.59], [0.88, 7.62, 33.4], [1.01, 0.04, 33.36], [1.01, 5.0, 33.35], [0.52, 2.52, 32.88], [3.98, 7.62, 33.64], [2.9, 0.06, 31.83], [2.9, 4.98, 31.83]], "largest_force_eV_per_A": 0.053}, "notes_on_the_results": {"warnings": ["The slab of Sr₃GeO carries a field, by which its levels are put 0.12 eV higher at the interface than in its middle. The values are less sure for that.", "In r²SCAN's narrower gaps the two crystals' bands overlap, so charge that passes between them may make the offsets too small.", "The joined cell has rearranged, moving an atom of Te in BaTe₂ by 2.7 Å, and another search could end elsewhere.", "The crystals have begun to react or mix, and the values include that. These atoms have lost at least half of their shortest bonds to their own crystal, and are bonded to the other: 1 Te of BaTe₂ (from Te to Sr) and 1 Te of BaTe₂ (from Te to Ge)."]}, "run_times": ["structure search with the learned potential PET-MAD and D3 (112 atoms): 203 s on 16 vCPUs (Intel Xeon).", "r²SCAN+rVV10 potentials and edges of a bulk crystal in our DFT code, 2 runs (6 to 20 atoms): 9 to 13 s each on 16 vCPUs (AMD EPYC, Intel Xeon).", "HSE06 band edges of a bulk crystal in our DFT code (6 atoms): 25 s on 16 vCPUs (AMD EPYC).", "HSE06 band edges of a bulk crystal in our DFT code (20 atoms): 9 s on 60 vCPUs (AMD EPYC).", "r²SCAN+rVV10 relaxation of a slab in our DFT code, 2 runs (42 to 112 atoms): 72 to 1,837 s each on 16 vCPUs (Intel Xeon).", "r²SCAN+rVV10 single point of a slab in our DFT code, 2 runs (42 to 112 atoms): 31 to 336 s each on 16 vCPUs (AMD EPYC).", "r²SCAN+rVV10 relaxation of a slab in our DFT code, 3 runs (70 to 112 atoms): 327 to 3,614 s each on 16 vCPUs (AMD EPYC, Intel Xeon).", "r²SCAN+rVV10 single point of a slab in our DFT code, 3 runs (70 to 112 atoms): 118 to 1,879 s each on 16 vCPUs (AMD EPYC, Intel Xeon)."]}